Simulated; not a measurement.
{"formula": "Ti3NbMn8", "space_group": "P3m1", "property": "Bader charges", "method": {"name": "r²SCAN, with Bader's analysis of the density", "program": "our DFT code", "known_error": "In our tests on over 100 crystals, our DFT code's and VASP's mean charges of an element differed by 0.01 e in the median, and by about 0.3 e at most, in perchlorates, where our DFT code's match a calculation with all the electrons."}, "notes": ["Sites are numbered by element in the order of the structure's list, and are given only where an element's atoms differ by 0.05 e or more.", "A range is over the atoms of one site, which the magnetic order or its distortion makes unlike.", "A Bader charge is not an oxidation state: in a salt it's usually smaller, and in an alloy it also counts how the atoms share the space.", "Our own script averages the atoms' charges, and gives any maximum of the density on a bond between two like atoms of a non-metal or metalloid to those atoms.", "Electrons between the atoms, as in an electride, count as an atom's unless the density has a maximum there.", "The remaining notes are on the crystal's structure and ground state.", "A non-collinear magnetic order, of which none was calculated, may be lower.", "r²SCAN can give a metal moments that are too large, or that the real one lacks, and can choose the wrong order."], "caution": "The crystal's structure or ground state is in some doubt; see the notes after the results.", "values": {"mean_charges_e": {"Ti": 1.21, "Nb": 0.51, "Mn": -0.52}, "charges_of_unlike_sites_e": {"Mn1": -0.6, "Mn2": -0.47, "Mn3": {"from": -0.56, "to": -0.51}, "Mn4": {"from": -0.5, "to": -0.44}}, "mean_basin_volumes_Å3": {"Ti": 11.4, "Nb": 17.1, "Mn": 15.1}}, "structure": {"cell": {"a": 5.003, "c": 7.944}, "sites": [["Ti", "1a", 0, 0, 0], ["Ti", "1a", 0, 0, 0.3595], ["Ti", "1b", "1/3", "2/3", 0.4962], ["Nb", "1b", "1/3", "2/3", 0.8579], ["Mn", "1c", "2/3", "1/3", 0.4291], ["Mn", "1c", "2/3", "1/3", 0.9293], ["Mn", "3d", 0.4948, 0.5052, 0.1796], ["Mn", "3d", 0.8386, 0.1614, 0.6776]], "relaxed_in": "r²SCAN", "starting_structure": "a guess, made by putting other elements into another crystal's structure, and relaxing or resizing it with learned potentials"}, "ground_state": {"method": "r²SCAN", "program": "our DFT code", "energy_above_hull_meV_per_atom": 0, "magnetic_order": "antiferromagnetic"}, "notes_on_the_results": {"notes": ["The remaining notes are on the crystal's structure and ground state.", "In its magnetic order, a distortion strains the crystal by up to 1.5% and shifts atoms by up to 0.10 Å, which is averaged out in the structure that is given."]}, "run_times": {"this_property": ["Our DFT code, r²SCAN single point with Bader charges (24 atoms, 240 k-points, spin-polarised): 4.6 min on 16 vCPUs (AMD EPYC)."]}}